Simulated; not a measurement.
{"series": "On the (100) face of a rock-salt oxide, a metal atom takes 2 Cl and then 2 NH₃", "what_changes": "the compound", "about": "These values are gathered from the members' own records, and the series may have further members that aren't given here. A pair of members is compared in the methods that have both. The methods disagree on it if two put it in opposite orders, each by more than any stated margin, and it's otherwise too close to tell if one is within that margin. Signs are counted likewise. A percentage is null where the mean size is within the margin. Agreement between methods doesn't show that they're right.", "quantities": [{"quantity": "the energy to take up the last ligand, in eV", "methods_and_checks": ["A model of a step in thermal atomic layer etching. Materials and reagents are varied systematically, so this pair needn't be a known or workable etch. Each value is the energy of its equation's right side less the left, so a large positive one is a very unfavourable step. What isn't in square brackets is a gas. Each gas is the one written molecule, though some would condense or form dimers, as those of Al and Ga do strongly. Plane-wave PAW DFT, with no zero-point terms. Learned potentials proposed the structures, r²SCAN+rVV10 converged them, and any other method is a single point on those. RPBE has no dispersion term, so can put a state that dispersion binds, as it does a large adsorbed molecule, far too high. This sort of step hasn't been checked against measurements on surfaces. With two or more ligands on the atom, one search alone can miss a far lower form. "], "members": [{"member": "CaO", "note": "[Ca with 2 Cl and 1 NH₃, 2 H] + NH₃ → [Ca with 2 Cl and 2 NH₃, 2 H]. With 2 Cl and 2 NH₃, the Ca atom has moved 3.0 Å from its site, and is already partly removed. By a learned potential, the surface with 2 Cl and 2 NH₃ on its Ca atom and 2 H on its O atoms is metastable by about 1.4 eV.", "r²SCAN+rVV10": -0.47, "HSE06-D3(BJ)": -0.45, "rev-vdW-DF2": -0.45, "RPBE": -0.15, "ωB97M-V": -0.4}, {"member": "CoO", "note": "[Co with 2 Cl and 1 NH₃, 2 H] + NH₃ → [Co with 2 Cl and 2 NH₃, 2 H]. With 2 Cl and 1 NH₃, a form with a ligand on a neighbouring atom may lie lower. With 2 Cl and 1 NH₃, the Co atom has moved 2.3 Å from its site, and is already partly removed. With 2 Cl and 2 NH₃, a form with a ligand on a neighbouring atom may lie lower. With 2 Cl and 2 NH₃, the Co atom has moved 3.0 Å from its site, and is already partly removed. HSE06-D3(BJ) and rev-vdW-DF2 are less sure here. Its own record lists a doubt.", "r²SCAN+rVV10": -0.53, "HSE06-D3(BJ)": -0.4, "rev-vdW-DF2": -0.59, "RPBE": -0.1}, {"member": "MgO", "note": "[Mg with 2 Cl and 1 NH₃, 2 H] + NH₃ → [Mg with 2 Cl and 2 NH₃, 2 H]. With 2 Cl and 2 NH₃, the Mg atom has moved 2.8 Å from its site, and is already partly removed. By a learned potential, the surface with 2 Cl and 2 NH₃ on its Mg atom and 2 H on its O atoms is metastable by about 0.9 eV.", "r²SCAN+rVV10": -0.63, "HSE06-D3(BJ)": -0.51, "rev-vdW-DF2": -0.54, "RPBE": -0.2, "ωB97M-V": -0.65}, {"member": "NiO", "note": "[Ni with 2 Cl and 1 NH₃, 2 H] + NH₃ → [Ni with 2 Cl and 2 NH₃, 2 H]. With 2 Cl and 2 NH₃, a form with a ligand on a neighbouring atom may lie lower. With 2 Cl and 2 NH₃, the Ni atom has moved 2.8 Å from its site, and is already partly removed. HSE06-D3(BJ) is less sure here.", "r²SCAN+rVV10": -0.78, "HSE06-D3(BJ)": -0.65, "rev-vdW-DF2": -0.68, "RPBE": -0.16, "ωB97M-V": -0.74}], "agreement": {"margin": 0.03, "all methods but RPBE": {"on_each_member's_sign": {"agree": 4, "disagree": 0}, "on_each_pair's_order": {"agree": 4, "disagree": 2}}, "all methods": {"on_each_member's_sign": {"agree": 4, "disagree": 0}, "on_each_pair's_order": {"agree": 2, "disagree": 3, "too_close_to_tell": 1}}, "HSE06-D3(BJ) against r²SCAN+rVV10": {"on_each_member's_sign": {"agree": 4, "disagree": 0}, "on_each_pair's_order": {"agree": 5, "disagree": 1}, "mean_difference": 0.1, "mean_absolute_difference_as_percent_of_the_mean_size": 16.6, "mean_absolute_difference_in_changes_between_members_as_percent_of_their_mean_size": 33.0}, "rev-vdW-DF2 against r²SCAN+rVV10": {"on_each_member's_sign": {"agree": 4, "disagree": 0}, "on_each_pair's_order": {"agree": 5, "disagree": 1}, "mean_difference": 0.0375, "mean_absolute_difference_as_percent_of_the_mean_size": 11.2, "mean_absolute_difference_in_changes_between_members_as_percent_of_their_mean_size": 53.4}, "ωB97M-V against r²SCAN+rVV10": {"on_each_member's_sign": {"agree": 3, "disagree": 0}, "on_each_pair's_order": {"agree": 3, "disagree": 0}, "mean_difference": 0.03, "mean_absolute_difference_as_percent_of_the_mean_size": 6.9, "mean_absolute_difference_in_changes_between_members_as_percent_of_their_mean_size": 29.0}, "RPBE against r²SCAN+rVV10": {"on_each_member's_sign": {"agree": 4, "disagree": 0}, "on_each_pair's_order": {"agree": 3, "disagree": 2, "too_close_to_tell": 1}, "mean_difference": 0.45, "mean_absolute_difference_as_percent_of_the_mean_size": 74.7, "mean_absolute_difference_in_changes_between_members_as_percent_of_their_mean_size": 87.4}}}, {"quantity": "the energy for the atom to leave with its ligands, in eV", "methods_and_checks": ["A model of a step in thermal atomic layer etching. Materials and reagents are varied systematically, so this pair needn't be a known or workable etch. Each value is the energy of its equation's right side less the left, so a large positive one is a very unfavourable step. What isn't in square brackets is a gas. Each gas is the one written molecule, though some would condense or form dimers, as those of Al and Ga do strongly. Plane-wave PAW DFT, with no zero-point terms. Learned potentials proposed the structures, r²SCAN+rVV10 converged them, and any other method is a single point on those. RPBE has no dispersion term, so can put a state that dispersion binds, as it does a large adsorbed molecule, far too high. This sort of step hasn't been checked against measurements on surfaces. With two or more ligands on the atom, one search alone can miss a far lower form. "], "members": [{"member": "CaO", "note": "[Ca with 2 Cl and 2 NH₃, 2 H] → [vacancy, 2 H] + CaCl₂(NH₃)₂. With 2 Cl and 2 NH₃, the Ca atom has moved 3.0 Å from its site, and is already partly removed. By a learned potential, the surface with 2 Cl and 2 NH₃ on its Ca atom and 2 H on its O atoms is metastable by about 1.4 eV.", "r²SCAN+rVV10": 3.15, "HSE06-D3(BJ)": 3.52, "rev-vdW-DF2": 2.79, "RPBE": 1.45, "ωB97M-V": 3.12}, {"member": "CoO", "note": "[Co with 2 Cl and 2 NH₃, 2 H] → [vacancy, 2 H] + CoCl₂(NH₃)₂. With 2 Cl and 2 NH₃, a form with a ligand on a neighbouring atom may lie lower. With 2 Cl and 2 NH₃, the Co atom has moved 3.0 Å from its site, and is already partly removed. In r²SCAN+rVV10 another spin of CoCl₂(NH₃)₂ lies within 0.3 eV, which the other methods didn't calculate and may prefer. HSE06-D3(BJ) and rev-vdW-DF2 are less sure here. Its own record lists a doubt.", "r²SCAN+rVV10": 2.38, "HSE06-D3(BJ)": 2.32, "rev-vdW-DF2": 2.17, "RPBE": 0.4}, {"member": "MgO", "note": "[Mg with 2 Cl and 2 NH₃, 2 H] → [vacancy, 2 H] + MgCl₂(NH₃)₂. With 2 Cl and 2 NH₃, the Mg atom has moved 2.8 Å from its site, and is already partly removed. By a learned potential, the surface with 2 Cl and 2 NH₃ on its Mg atom and 2 H on its O atoms is metastable by about 0.9 eV.", "r²SCAN+rVV10": 2.48, "HSE06-D3(BJ)": 2.81, "rev-vdW-DF2": 2.09, "RPBE": 0.8, "ωB97M-V": 2.47}, {"member": "NiO", "note": "[Ni with 2 Cl and 2 NH₃, 2 H] → [vacancy, 2 H] + NiCl₂(NH₃)₂. With 2 Cl and 2 NH₃, a form with a ligand on a neighbouring atom may lie lower. With 2 Cl and 2 NH₃, the Ni atom has moved 2.8 Å from its site, and is already partly removed. In r²SCAN+rVV10 another spin of NiCl₂(NH₃)₂ lies within 0.3 eV, which the other methods didn't calculate and may prefer. The Ni ion's spin changes, on which methods differ much. HSE06-D3(BJ) is less sure here.", "r²SCAN+rVV10": 2.6, "HSE06-D3(BJ)": 2.65, "rev-vdW-DF2": 1.51, "RPBE": 0.05, "ωB97M-V": 2.59}], "agreement": {"margin": 0.03, "all methods but RPBE": {"on_each_member's_sign": {"agree": 4, "disagree": 0}, "on_each_pair's_order": {"agree": 3, "disagree": 3}}, "all methods": {"on_each_member's_sign": {"agree": 4, "disagree": 0}, "on_each_pair's_order": {"agree": 3, "disagree": 3}}, "HSE06-D3(BJ) against r²SCAN+rVV10": {"on_each_member's_sign": {"agree": 4, "disagree": 0}, "on_each_pair's_order": {"agree": 5, "disagree": 1}, "mean_difference": 0.172, "mean_absolute_difference_as_percent_of_the_mean_size": 7.6, "mean_absolute_difference_in_changes_between_members_as_percent_of_their_mean_size": 64.6}, "rev-vdW-DF2 against r²SCAN+rVV10": {"on_each_member's_sign": {"agree": 4, "disagree": 0}, "on_each_pair's_order": {"agree": 3, "disagree": 3}, "mean_difference": -0.512, "mean_absolute_difference_as_percent_of_the_mean_size": 19.3, "mean_absolute_difference_in_changes_between_members_as_percent_of_their_mean_size": 109.9}, "ωB97M-V against r²SCAN+rVV10": {"on_each_member's_sign": {"agree": 3, "disagree": 0}, "on_each_pair's_order": {"agree": 3, "disagree": 0}, "mean_difference": -0.0167, "mean_absolute_difference_as_percent_of_the_mean_size": 0.6, "mean_absolute_difference_in_changes_between_members_as_percent_of_their_mean_size": 3.0}, "RPBE against r²SCAN+rVV10": {"on_each_member's_sign": {"agree": 4, "disagree": 0}, "on_each_pair's_order": {"agree": 4, "disagree": 2}, "mean_difference": -1.98, "mean_absolute_difference_as_percent_of_the_mean_size": 74.6, "mean_absolute_difference_in_changes_between_members_as_percent_of_their_mean_size": 118.9}}}, {"quantity": "the energy of the whole removal from this site, in eV", "methods_and_checks": ["A model of a step in thermal atomic layer etching. Materials and reagents are varied systematically, so this pair needn't be a known or workable etch. Each value is the energy of its equation's right side less the left, so a large positive one is a very unfavourable step. What isn't in square brackets is a gas. Each gas is the one written molecule, though some would condense or form dimers, as those of Al and Ga do strongly. Plane-wave PAW DFT, with no zero-point terms. Learned potentials proposed the structures, r²SCAN+rVV10 converged them, and any other method is a single point on those. RPBE has no dispersion term, so can put a state that dispersion binds, as it does a large adsorbed molecule, far too high. This sort of step hasn't been checked against measurements on surfaces. With two or more ligands on the atom, one search alone can miss a far lower form. "], "members": [{"member": "CaO", "note": "[surface] + 2 HCl + 2 NH₃ → [vacancy, 2 H] + CaCl₂(NH₃)₂.", "r²SCAN+rVV10": -1.93, "HSE06-D3(BJ)": -1.74, "rev-vdW-DF2": -1.73, "RPBE": -1.96, "ωB97M-V": -1.85}, {"member": "CoO", "note": "[surface] + 2 HCl + 2 NH₃ → [vacancy, 2 H] + CoCl₂(NH₃)₂. In r²SCAN+rVV10 another spin of CoCl₂(NH₃)₂ lies within 0.3 eV, which the other methods didn't calculate and may prefer. HSE06-D3(BJ) and rev-vdW-DF2 are less sure here. Its own record lists a doubt.", "r²SCAN+rVV10": -2.26, "HSE06-D3(BJ)": -2.03, "rev-vdW-DF2": -2.59, "RPBE": -2.28}, {"member": "MgO", "note": "[surface] + 2 HCl + 2 NH₃ → [vacancy, 2 H] + MgCl₂(NH₃)₂.", "r²SCAN+rVV10": -1.39, "HSE06-D3(BJ)": -1.1, "rev-vdW-DF2": -1.18, "RPBE": -1.08, "ωB97M-V": -1.28}, {"member": "NiO", "note": "[surface] + 2 HCl + 2 NH₃ → [vacancy, 2 H] + NiCl₂(NH₃)₂. In r²SCAN+rVV10 another spin of NiCl₂(NH₃)₂ lies within 0.3 eV, which the other methods didn't calculate and may prefer. The Ni ion's spin changes, on which methods differ much. HSE06-D3(BJ) is less sure here.", "r²SCAN+rVV10": -1.8, "HSE06-D3(BJ)": -1.53, "rev-vdW-DF2": -2.42, "RPBE": -1.92, "ωB97M-V": -1.46}], "agreement": {"margin": 0.03, "all methods but RPBE": {"on_each_member's_sign": {"agree": 4, "disagree": 0}, "on_each_pair's_order": {"agree": 5, "disagree": 1}}, "all methods": {"on_each_member's_sign": {"agree": 4, "disagree": 0}, "on_each_pair's_order": {"agree": 5, "disagree": 1}}, "HSE06-D3(BJ) against r²SCAN+rVV10": {"on_each_member's_sign": {"agree": 4, "disagree": 0}, "on_each_pair's_order": {"agree": 6, "disagree": 0}, "mean_difference": 0.245, "mean_absolute_difference_as_percent_of_the_mean_size": 13.3, "mean_absolute_difference_in_changes_between_members_as_percent_of_their_mean_size": 12.4}, "rev-vdW-DF2 against r²SCAN+rVV10": {"on_each_member's_sign": {"agree": 4, "disagree": 0}, "on_each_pair's_order": {"agree": 5, "disagree": 1}, "mean_difference": -0.135, "mean_absolute_difference_as_percent_of_the_mean_size": 18.4, "mean_absolute_difference_in_changes_between_members_as_percent_of_their_mean_size": 110.2}, "ωB97M-V against r²SCAN+rVV10": {"on_each_member's_sign": {"agree": 3, "disagree": 0}, "on_each_pair's_order": {"agree": 3, "disagree": 0}, "mean_difference": 0.177, "mean_absolute_difference_as_percent_of_the_mean_size": 10.4, "mean_absolute_difference_in_changes_between_members_as_percent_of_their_mean_size": 48.1}, "RPBE against r²SCAN+rVV10": {"on_each_member's_sign": {"agree": 4, "disagree": 0}, "on_each_pair's_order": {"agree": 6, "disagree": 0}, "mean_difference": 0.035, "mean_absolute_difference_as_percent_of_the_mean_size": 6.5, "mean_absolute_difference_in_changes_between_members_as_percent_of_their_mean_size": 47.4}}}, {"quantity": "the energy of the whole removal from the bulk crystal, in eV", "methods_and_checks": ["A model of a step in thermal atomic layer etching. Materials and reagents are varied systematically, so this pair needn't be a known or workable etch. Each value is the energy of its equation's right side less the left, so a large positive one is a very unfavourable step. What isn't in square brackets is a gas. Each gas is the one written molecule, though some would condense or form dimers, as those of Al and Ga do strongly. Plane-wave PAW DFT, with no zero-point terms. Learned potentials proposed the structures, r²SCAN+rVV10 converged them, and any other method is a single point on those. RPBE has no dispersion term, so can put a state that dispersion binds, as it does a large adsorbed molecule, far too high. This sort of step hasn't been checked against measurements on surfaces. With two or more ligands on the atom, one search alone can miss a far lower form. "], "members": [{"member": "CaO", "note": "[Ca's share of the crystal] + 2 HCl + 2 NH₃ → CaCl₂(NH₃)₂ + H₂O.", "r²SCAN+rVV10": -1.13, "HSE06-D3(BJ)": -1.01, "rev-vdW-DF2": -1.05, "RPBE": -1.58, "ωB97M-V": -1.13}, {"member": "CoO", "note": "[Co's share of the crystal] + 2 HCl + 2 NH₃ → CoCl₂(NH₃)₂ + H₂O. In r²SCAN+rVV10 another spin of CoCl₂(NH₃)₂ lies within 0.3 eV, which the other methods didn't calculate and may prefer. Its own record lists a doubt.", "r²SCAN+rVV10": -1.59, "HSE06-D3(BJ)": -1.73, "rev-vdW-DF2": -1.59, "RPBE": -2.09}, {"member": "MgO", "note": "[Mg's share of the crystal] + 2 HCl + 2 NH₃ → MgCl₂(NH₃)₂ + H₂O.", "r²SCAN+rVV10": -0.94, "HSE06-D3(BJ)": -0.74, "rev-vdW-DF2": -0.92, "RPBE": -1.29, "ωB97M-V": -0.89}, {"member": "NiO", "note": "[Ni's share of the crystal] + 2 HCl + 2 NH₃ → NiCl₂(NH₃)₂ + H₂O. In r²SCAN+rVV10 another spin of NiCl₂(NH₃)₂ lies within 0.3 eV, which the other methods didn't calculate and may prefer. The Ni ion's spin changes, on which methods differ much.", "r²SCAN+rVV10": -1.38, "HSE06-D3(BJ)": -1.33, "rev-vdW-DF2": -2.1, "RPBE": -2.22, "ωB97M-V": -1.21}], "agreement": {"margin": 0.03, "all methods but RPBE": {"on_each_member's_sign": {"agree": 4, "disagree": 0}, "on_each_pair's_order": {"agree": 5, "disagree": 1}}, "all methods": {"on_each_member's_sign": {"agree": 4, "disagree": 0}, "on_each_pair's_order": {"agree": 5, "disagree": 1}}, "HSE06-D3(BJ) against r²SCAN+rVV10": {"on_each_member's_sign": {"agree": 4, "disagree": 0}, "on_each_pair's_order": {"agree": 6, "disagree": 0}, "mean_difference": 0.0575, "mean_absolute_difference_as_percent_of_the_mean_size": 10.1, "mean_absolute_difference_in_changes_between_members_as_percent_of_their_mean_size": 49.5}, "rev-vdW-DF2 against r²SCAN+rVV10": {"on_each_member's_sign": {"agree": 4, "disagree": 0}, "on_each_pair's_order": {"agree": 5, "disagree": 1}, "mean_difference": -0.155, "mean_absolute_difference_as_percent_of_the_mean_size": 16.3, "mean_absolute_difference_in_changes_between_members_as_percent_of_their_mean_size": 110.0}, "ωB97M-V against r²SCAN+rVV10": {"on_each_member's_sign": {"agree": 3, "disagree": 0}, "on_each_pair's_order": {"agree": 3, "disagree": 0}, "mean_difference": 0.0733, "mean_absolute_difference_as_percent_of_the_mean_size": 6.4, "mean_absolute_difference_in_changes_between_members_as_percent_of_their_mean_size": 38.6}, "RPBE against r²SCAN+rVV10": {"on_each_member's_sign": {"agree": 4, "disagree": 0}, "on_each_pair's_order": {"agree": 5, "disagree": 1}, "mean_difference": -0.535, "mean_absolute_difference_as_percent_of_the_mean_size": 42.5, "mean_absolute_difference_in_changes_between_members_as_percent_of_their_mean_size": 69.1}}}]}